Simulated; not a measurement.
{"series": "The size of Se on a site of Si in crystals with a gap, at the charge +2", "what_changes": "the host", "about": "These values are gathered from the members' own records, and the series may have further members that aren't given here. A pair of members is compared in the methods that have both. The methods disagree on it if two put it in opposite orders, each by more than any stated margin, and it's otherwise too close to tell if one is within that margin. Signs are counted likewise. A percentage is null where the mean size is within the margin. Agreement between methods doesn't show that they're right.", "quantities": [{"quantity": "the relaxation volume with the Fermi level tied to the conduction band's edge, in Å³", "methods_and_checks": ["Plane-wave PAW DFT, from supercells' stresses, with each method on its own lattice. Against measurements, and as a share of their mean size, HSE06 missed the volumes of 12 dopants in Si, Ge, GaAs and diamond by 20% on average, the pressure shifts of 16 levels in Si, Ge, GaAs and InP by 19%, and the traceless dipoles of 6 defects in Si and diamond by 26%, with every clear sign right. Most of those levels' shifts are largely the band's own. No other host was checked, and so no oxide or nitride."], "members": [{"member": "SiGe ordered as zinc blende", "HSE06": 3.9, "DD-r²SCAN": 4.3, "r²SCAN": 4.5}, {"member": "silicon", "HSE06": -0.2, "DD-r²SCAN": 0.2, "r²SCAN": 0.3}], "agreement": {"margin": 0.7, "all methods": {"on_each_member's_sign": {"agree": 1, "disagree": 0, "too_close_to_tell": 1}, "on_each_pair's_order": {"agree": 1, "disagree": 0}}, "DD-r²SCAN against HSE06": {"on_each_member's_sign": {"agree": 1, "disagree": 0, "too_close_to_tell": 1}, "on_each_pair's_order": {"agree": 1, "disagree": 0}, "mean_difference": 0.4, "mean_absolute_difference_as_percent_of_the_mean_size": 19.5, "mean_absolute_difference_in_changes_between_members_as_percent_of_their_mean_size": 0.0}, "r²SCAN against HSE06": {"on_each_member's_sign": {"agree": 1, "disagree": 0, "too_close_to_tell": 1}, "on_each_pair's_order": {"agree": 1, "disagree": 0}, "mean_difference": 0.55, "mean_absolute_difference_as_percent_of_the_mean_size": 26.8, "mean_absolute_difference_in_changes_between_members_as_percent_of_their_mean_size": 2.4}}}]}